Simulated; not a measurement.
{"series": "The wires of Os2Al3 (Os2Al3 type) along [100]", "what_changes": "the diameter, and with it the cross-section's shape and any surplus element", "about": "These values are gathered from the members' own records, and the series may have further members that aren't given here. A pair of members is compared in the methods that have both. The methods disagree on it if two put it in opposite orders, each by more than any stated margin, and it's otherwise too close to tell if one is within that margin. Signs are counted likewise. A percentage is null where the mean size is within the margin. Agreement between methods doesn't show that they're right.", "quantities": [{"quantity": "the ballistic conductance per area along [100], in 1/(fΩ m²)", "methods_and_checks": [{"for": ["0.47 nm, of Al2Os2", "0.63 nm, of Al4Os3", "0.75 nm, of Al6Os4", "1.06 nm, of Al12Os8"], "about": "Plane-wave DFT in VASP, for perfect, free-standing cuts through the crystal, relaxed in r²SCAN in their shortest repeat, and scaled to each other method's lattice. Sizes are nominal. The ballistic conductance counts the open channels at 300 K, and isn't a resistivity. It hasn't been checked against measurements."}, {"for": ["1.34 nm, of Al19Os13", "1.50 nm, of Al24Os16"], "about": "Plane-wave DFT in VASP, for perfect, free-standing cuts through the crystal, relaxed in r²SCAN in their shortest repeat, and scaled to each other method's lattice. PBEsol+SOC has spin–orbit coupling. Sizes are nominal. The ballistic conductance counts the open channels at 300 K, and isn't a resistivity. It hasn't been checked against measurements."}], "members": [{"member": "0.47 nm, of Al2Os2", "note": "The density hadn't fully settled in the relaxation's last step, so the structure and the moments that are listed with it are less sure. It has moments in r²SCAN, unlike the bulk in these runs. r²SCAN tends to overestimate a metal's moments, so they may be too large or spurious.", "r²SCAN": 1.45, "PBEsol": 1.33, "RPBE": 1.3}, {"member": "0.63 nm, of Al4Os3", "note": "It has moments in r²SCAN, unlike the bulk in these runs. r²SCAN tends to overestimate a metal's moments, so they may be too large or spurious. The methods differ by over half on the largest moment, which is part of their spread. In r²SCAN two starts ended in different states of the spins. In RPBE the conductance changes by over half within 0.1 eV of the chemical potential, so a small error in the levels would move it much.", "r²SCAN": 0.539, "PBEsol": 1.09, "RPBE": 0.69}, {"member": "0.75 nm, of Al6Os4", "note": "It has moments in r²SCAN, unlike the bulk in these runs. r²SCAN tends to overestimate a metal's moments, so they may be too large or spurious. The methods differ by over half on the largest moment, which is part of their spread. In r²SCAN two starts ended in different states of the spins, and this is the lowest that we found. ", "r²SCAN": 0.693, "PBEsol": 0.953, "RPBE": 0.847}, {"member": "1.06 nm, of Al12Os8", "note": "It has moments in r²SCAN, unlike the bulk in these runs. r²SCAN tends to overestimate a metal's moments, so they may be too large or spurious. The methods differ by over half on the largest moment, which is part of their spread.", "r²SCAN": 0.692, "PBEsol": 0.762, "RPBE": 0.705}, {"member": "1.34 nm, of Al19Os13", "note": "It has moments in r²SCAN, unlike the bulk in these runs. r²SCAN tends to overestimate a metal's moments, so they may be too large or spurious. The methods differ by over half on the largest moment, which is part of their spread. Its moments gain only 20 meV, on few k-points, and weren't checked on denser ones, which removed some such gains in other wires.", "r²SCAN": 0.58, "PBEsol": 0.655, "RPBE": 0.635, "PBEsol+SOC": 0.585}, {"member": "1.50 nm, of Al24Os16", "note": "It has moments in r²SCAN, unlike the bulk in these runs. r²SCAN tends to overestimate a metal's moments, so they may be too large or spurious. The methods differ by over half on the largest moment, which is part of their spread. Its moments gain only 29 meV, on few k-points, and weren't checked on denser ones, which removed some such gains in other wires.", "r²SCAN": 0.593, "PBEsol": 0.642, "RPBE": 0.629, "PBEsol+SOC": 0.573}], "agreement": {"margin": 0.02, "all methods": {"on_each_member's_sign": {"agree": 6, "disagree": 0}, "on_each_pair's_order": {"agree": 9, "disagree": 4, "too_close_to_tell": 2}}, "PBEsol against r²SCAN": {"on_each_member's_sign": {"agree": 6, "disagree": 0}, "on_each_pair's_order": {"agree": 9, "disagree": 4, "too_close_to_tell": 2}, "mean_difference": 0.148, "mean_absolute_difference_as_percent_of_the_mean_size": 24.7, "mean_absolute_difference_in_changes_between_members_as_percent_of_their_mean_size": 80.0}, "RPBE against r²SCAN": {"on_each_member's_sign": {"agree": 6, "disagree": 0}, "on_each_pair's_order": {"agree": 10, "disagree": 2, "too_close_to_tell": 3}, "mean_difference": 0.0432, "mean_absolute_difference_as_percent_of_the_mean_size": 12.3, "mean_absolute_difference_in_changes_between_members_as_percent_of_their_mean_size": 39.1}, "PBEsol+SOC against r²SCAN": {"on_each_member's_sign": {"agree": 2, "disagree": 0}, "on_each_pair's_order": {"agree": 0, "disagree": 0, "too_close_to_tell": 1}, "mean_difference": -0.0075, "mean_absolute_difference_as_percent_of_the_mean_size": 2.1, "mean_absolute_difference_in_changes_between_members_as_percent_of_their_mean_size": null}}}, {"quantity": "the excess energy over the bulk and any surplus element, for the nominal surface, in J/m²", "methods_and_checks": [{"for": ["0.47 nm, of Al2Os2", "0.63 nm, of Al4Os3", "0.75 nm, of Al6Os4", "1.06 nm, of Al12Os8"], "about": "Plane-wave DFT in VASP, for perfect, free-standing cuts through the crystal, relaxed in r²SCAN in their shortest repeat, and scaled to each other method's lattice. Sizes are nominal. The ballistic conductance counts the open channels at 300 K, and isn't a resistivity. It hasn't been checked against measurements."}, {"for": ["1.34 nm, of Al19Os13", "1.50 nm, of Al24Os16"], "about": "Plane-wave DFT in VASP, for perfect, free-standing cuts through the crystal, relaxed in r²SCAN in their shortest repeat, and scaled to each other method's lattice. PBEsol+SOC has spin–orbit coupling. Sizes are nominal. The ballistic conductance counts the open channels at 300 K, and isn't a resistivity. It hasn't been checked against measurements."}], "members": [{"member": "0.47 nm, of Al2Os2", "note": "The density hadn't fully settled in the relaxation's last step, so the structure and the moments that are listed with it are less sure. It has moments in r²SCAN, unlike the bulk in these runs. r²SCAN tends to overestimate a metal's moments, so they may be too large or spurious.", "r²SCAN": 3.06, "PBEsol": 3.17, "RPBE": 2.62}, {"member": "0.63 nm, of Al4Os3", "note": "It has moments in r²SCAN, unlike the bulk in these runs. r²SCAN tends to overestimate a metal's moments, so they may be too large or spurious. The methods differ by over half on the largest moment, which is part of their spread. In r²SCAN two starts ended in different states of the spins. In RPBE the conductance changes by over half within 0.1 eV of the chemical potential, so a small error in the levels would move it much.", "r²SCAN": 2.97, "PBEsol": 3.07, "RPBE": 2.55}, {"member": "0.75 nm, of Al6Os4", "note": "It has moments in r²SCAN, unlike the bulk in these runs. r²SCAN tends to overestimate a metal's moments, so they may be too large or spurious. The methods differ by over half on the largest moment, which is part of their spread. In r²SCAN two starts ended in different states of the spins, and this is the lowest that we found. ", "r²SCAN": 2.55, "PBEsol": 2.6, "RPBE": 2.19}, {"member": "1.06 nm, of Al12Os8", "note": "It has moments in r²SCAN, unlike the bulk in these runs. r²SCAN tends to overestimate a metal's moments, so they may be too large or spurious. The methods differ by over half on the largest moment, which is part of their spread.", "r²SCAN": 2.67, "PBEsol": 2.71, "RPBE": 2.27}, {"member": "1.34 nm, of Al19Os13", "note": "It has moments in r²SCAN, unlike the bulk in these runs. r²SCAN tends to overestimate a metal's moments, so they may be too large or spurious. The methods differ by over half on the largest moment, which is part of their spread. Its moments gain only 20 meV, on few k-points, and weren't checked on denser ones, which removed some such gains in other wires.", "r²SCAN": 2.6, "PBEsol": 2.65, "RPBE": 2.21}, {"member": "1.50 nm, of Al24Os16", "note": "It has moments in r²SCAN, unlike the bulk in these runs. r²SCAN tends to overestimate a metal's moments, so they may be too large or spurious. The methods differ by over half on the largest moment, which is part of their spread. Its moments gain only 29 meV, on few k-points, and weren't checked on denser ones, which removed some such gains in other wires.", "r²SCAN": 2.41, "PBEsol": 2.45, "RPBE": 2.05}], "agreement": {"margin": 0.03, "all methods": {"on_each_member's_sign": {"agree": 6, "disagree": 0}, "on_each_pair's_order": {"agree": 14, "disagree": 0, "too_close_to_tell": 1}}, "PBEsol against r²SCAN": {"on_each_member's_sign": {"agree": 6, "disagree": 0}, "on_each_pair's_order": {"agree": 15, "disagree": 0}, "mean_difference": 0.065, "mean_absolute_difference_as_percent_of_the_mean_size": 2.4, "mean_absolute_difference_in_changes_between_members_as_percent_of_their_mean_size": 11.6}, "RPBE against r²SCAN": {"on_each_member's_sign": {"agree": 6, "disagree": 0}, "on_each_pair's_order": {"agree": 14, "disagree": 0, "too_close_to_tell": 1}, "mean_difference": -0.395, "mean_absolute_difference_as_percent_of_the_mean_size": 14.6, "mean_absolute_difference_in_changes_between_members_as_percent_of_their_mean_size": 12.9}}}]}